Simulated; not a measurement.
{"material": "P6₃/mmc NiAs(10-10) on P-1 HfZrO₄(001) [baddeleyite (001)]", "family": "metals on semiconductors and insulators", "design": {"substrate": "HfZrO4", "film": "NiAs", "fit": 1}, "method": "One abrupt interface between two stoichiometric slabs in vacuum, at 0 K, with the film strained to the substrate. Indices are on the axes of each space group's standard setting. Each crystal was relaxed beforehand in r²SCAN+rVV10 in VASP. The learned potential PET-MAD ranked its faces and endings, and with D3 chose the arrangement, and but for magnetic metals and some other magnets set the film's thinning and inner displacements and each slab's far face, which DFT holds as they are. r²SCAN+rVV10 in our DFT code (PAW, 480 eV, dipole correction) relaxed up to 6 Å on each side of the interface, and the same atoms of each slab alone, for up to three pairs of endings. The values are those of the pair with the highest work of separation less the cost of its two cuts, which is the potential's less what the bare slabs gain in DFT. Band edges are those of the unstrained bulk crystals in HSE06, plus any spin–orbit shift from r²SCAN in VASP, lined up by the atoms' potentials in each slab's middle, and followed to the interface along any field there.", "check_against_measurements": {"summary": "The barriers were compared with published measurements on 249 pairs, whatever face was measured and with a pair's two barriers related by its measured gap, and were 0.45 eV off for electrons and 0.53 for holes (root mean square), with the largest misses on wide gaps. Their differences between two substrates under one metal beat predicting none, though for electrons only narrowly without the gaps of over 5 eV, but those between two metals on one substrate didn't: they were 0.44 eV off against 0.38, though 70% of those measured at 0.2 eV or more had the right sign. The works were compared with those of 62 pairs, mostly from liquid drops on ceramics or glass and then raised by 28% (the median by which the solid metals' calculated surface energies exceed their liquids' measured surface tensions), and were 0.76 J/m² too high on average, most of all on nitrides, SiC and diamond, and their differences were worse than predicting none (1.04 against 0.54 J/m²). The dipole is unchecked. Where two metals' barriers were calculated to differ by 0.65 eV or more, the measured difference was typically a third of that, so a ranking of metals is the calculation's, and may not hold in real contacts. The 25 electron barriers that were calculated at 0.6 eV or less, with 1.5 eV or more for holes, were 0.5 eV too low on average. About a fifth of the library was added after this comparison: most of its magnets, ordered alloys and semimetals, every crystal of over 24 atoms, and those with Pr, Nd or a noble gas. Eleven electron barriers with those metals, seven of them Cr's, were then 0.77 eV off, or 0.43 without Cr on BN, which was 2.2 eV too low. Three more were stopped unfinished.", "properties": {"electron barrier": {"bar": "missed, with an error in a change of substrate of 0.63 eV, against a bar of 0.40 and 1.31 for predicting no change", "least_change_taken_as_resolved": "0.65 eV"}, "hole barrier": {"bar": "missed, with an error in a change of substrate of 0.80 eV, against a bar of 0.40 and 1.71 for predicting no change", "least_change_taken_as_resolved": "0.8 eV"}}, "failed": {"a barrier's change between two metals on one substrate": "an error of 0.44 eV, against a bar of 0.40 and 0.38 for predicting no change", "work of separation": "an error in a change of 1.04 J/m², against a bar of 0.45 and 0.54 for predicting no change"}}, "known_limit": "Against measurements of liquid metals on crystals with a gap, this method's works of separation did worse than predicting no change. They are those of ideal, clean faces, and can be many times the measured ones, above all on diamond, SiC and nitrides.", "warnings": ["HfZrO₄ is a small ordered cell, which stands for a crystal whose mixed atoms are usually disordered. Its gap and band edges may differ from a random one's by a few tenths of an eV.", "Nothing tests how far the two crystals would react in time, or whether this interface could be grown. Other faces, endings or oxygen contents can give very different values."], "caution": "Some of these results are doubtful; see the notes after them.", "substrate": {"formula": "HfZrO4", "space_group": "P-1", "lattice_lengths_A": [5.118, 5.194, 5.295], "face": "(001)", "cells_in_the_ending": 1, "outer_planes_before_relaxing": "O, ZrO at 0.8 Å, HfO at 1.6 Å, O₂ at 2.5 Å (the cut goes through a plane of O₂, and leaves it partly filled, with O)", "on_the_relaxed_bare_face": "each element's outermost atom lies at a depth of 0.0 Å for O, 0.9 Å for Zr and 1.2 Å for Hf", "hse06_gap_eV": 5.37, "r2scan_rvv10_gap_without_spin_orbit_coupling_eV": 4.29, "spin_orbit_coupling_included": true, "bare_ionisation_energy_eV": 8.3, "bare_electron_affinity_eV": 2.93}, "film": {"formula": "NiAs", "space_group": "P6_3/mmc", "lattice_lengths_A": [3.593, 3.593, 4.999], "face": "(10-10)", "cells_in_the_ending": 1, "outer_planes_before_relaxing": "As, Ni₂ at 1.0 Å, As at 2.1 Å", "on_the_relaxed_bare_face": "each element's outermost atom lies at a depth of 0.0 Å for As and 1.1 Å for Ni", "note": "The lattice lengths are the unstrained crystal's, and the bare levels the strained film's.", "bare_work_function_eV": 5.05}, "fit": "3 cells of NiAs(10-10) on 2 of HfZrO₄(001), with [0001] along [100], in 53.2 Å² and 144 atoms; the film is strained by +2.4% and −3.6% in the plane and +0.9% along its normal", "values": {"electron_barrier_eV": 1.78, "hole_barrier_eV": 3.59, "work_of_separation_J_per_m2": 0.59, "shortest_distance_across_A": 1.85, "interface_dipole_eV": 0.34}, "standard_errors": {}, "definitions": {"electron_barrier_eV": "The substrate's conduction edge less the Fermi level.", "hole_barrier_eV": "The Fermi level less the substrate's valence edge.", "work_of_separation_J_per_m2": "The energy to part the interface into two relaxed slabs, with the film still strained.", "shortest_distance_across_A": "The shortest distance between an atom of the substrate and one of the film.", "interface_dipole_eV": "How far joining raises the film's levels against the substrate's, from where a common vacuum level puts them."}, "search": ["the learned potential PET-MAD, with D3's dispersion, relaxed 32 placings of 2 pairs of endings, and has a work of separation of 0.76 J/m² for this one", "HfZrO₄ ends, before relaxing and in one cell of its face, in O, ZrO at 0.8 Å, HfO at 1.6 Å, O₂ at 2.5 Å (the cut goes through a plane of O₂, and leaves it partly filled, with O)", "NiAs ends, before relaxing and in one cell of its face, in As, Ni₂ at 1.0 Å, As at 2.1 Å", "HfZrO₄'s indices are on its ordered cell's axes, and its (001) is the (001) face of its parent baddeleyite"], "other_endings": ["in the same DFT with HfZrO₄ ending in O, HfO at 0.8 Å, ZrO at 1.5 Å, O₂ at 2.5 Å (the cut goes through a plane of O₂, and leaves it partly filled, with O), which ranks 0.06 J/m² behind: electron barrier 1.91 eV, hole barrier 3.46 eV, dipole +0.15 eV and work of separation 0.57 J/m², with a bare ionisation energy of 8.36 eV for HfZrO₄ and As–O nearest across (its joined cell's furthest atom, of O, moved 0.62 Å)"], "bonding": "shortest distance across 1.85 Å (As–O, the film's atom first); contacts within 1.17 times their covalent radii and 0.7 Å of both atoms' shortest: As–O 1.9 per nm² at 1.85 Å, As–Zr 3.8 per nm² at 2.80–2.97 Å", "structure": {"cell_A": [[5.118, 0.0, 0.0], [0.025, 10.387, 0.0], [0.0, 0.0, 48.0]], "symbols": "O O Zr Hf O O O O Hf Zr O O O O Zr Hf O O O O Hf Zr O O O O Zr Hf O O O O Hf Zr O O O O Zr Hf O O O O Hf Zr O O O O Zr Hf O O O O Hf Zr O O O O Zr Hf O O O O Hf Zr O O O O Zr Hf O O O O Hf Zr O O O O Zr Hf O O O O Hf Zr O O As Ni Ni As As Ni Ni As As Ni Ni As As Ni Ni As As Ni Ni As As Ni Ni As As Ni Ni As As Ni Ni As As Ni Ni As As Ni Ni As As Ni Ni As As Ni Ni As", "substrate_atoms": 96, "positions_from_the_learned_potential_A": [[2.81, 3.72, 7.23], [5.11, 1.07, 7.58], [1.57, 5.01, 8.13], [3.94, 2.48, 8.41], [0.36, 3.68, 8.89], [2.36, 1.36, 9.3], [2.75, 4.0, 9.8], [4.69, 1.72, 10.34], [1.27, 2.86, 10.71], [3.51, 0.26, 11.1], [0.07, 4.31, 11.46], [1.92, 1.36, 12.05], [2.39, 3.86, 12.36], [4.22, 0.89, 13.05], [0.84, 5.0, 13.33], [3.05, 2.41, 13.75], [4.78, 3.48, 14.03], [1.48, 1.3, 14.73], [1.98, 3.94, 14.95], [3.81, 1.76, 15.65], [0.41, 2.83, 15.93], [2.62, 0.24, 16.36], [4.36, 4.34, 16.63], [1.04, 1.37, 17.35], [1.56, 3.86, 17.56], [3.35, 0.88, 18.27], [5.09, 4.99, 18.55], [2.19, 2.4, 18.98], [3.91, 3.47, 19.25], [0.62, 1.28, 19.96], [1.12, 3.93, 20.17], [2.94, 1.75, 20.88], [4.67, 2.82, 21.16], [1.76, 0.23, 21.58], [3.5, 4.33, 21.86], [0.19, 1.35, 22.59], [0.69, 3.84, 22.86], [2.51, 0.89, 23.5], [4.23, 4.97, 23.78], [1.29, 2.34, 24.22], [3.03, 3.46, 24.52], [4.93, 1.22, 25.2], [0.25, 3.9, 25.56], [2.17, 1.6, 26.1], [3.72, 2.82, 26.39], [1.08, 0.1, 26.85], [2.68, 4.22, 27.24], [4.97, 1.75, 27.76], [2.82, 8.91, 7.23], [5.12, 6.27, 7.58], [1.58, 10.2, 8.13], [3.95, 7.67, 8.41], [0.37, 8.87, 8.89], [2.37, 6.55, 9.3], [2.76, 9.19, 9.8], [4.7, 6.92, 10.34], [1.28, 8.05, 10.71], [3.52, 5.45, 11.1], [0.08, 9.5, 11.46], [1.93, 6.55, 12.05], [2.41, 9.05, 12.36], [4.23, 6.09, 13.05], [0.85, 10.19, 13.33], [3.06, 7.6, 13.75], [4.79, 8.67, 14.03], [1.5, 6.49, 14.73], [1.99, 9.14, 14.95], [3.82, 6.95, 15.65], [0.43, 8.02, 15.93], [2.64, 5.43, 16.36], [4.38, 9.54, 16.63], [1.06, 6.56, 17.35], [1.57, 9.05, 17.56], [3.37, 6.08, 18.27], [5.11, 10.18, 18.55], [2.2, 7.59, 18.98], [3.93, 8.66, 19.25], [0.63, 6.48, 19.96], [1.13, 9.13, 20.17], [2.96, 6.94, 20.88], [4.68, 8.01, 21.16], [1.77, 5.42, 21.58], [3.51, 9.53, 21.86], [0.21, 6.54, 22.55], [0.7, 9.05, 22.84], [2.52, 6.08, 23.48], [4.23, 10.17, 23.8], [1.34, 7.56, 24.17], [3.09, 8.64, 24.49], [4.95, 6.44, 25.09], [0.32, 9.08, 25.58], [2.17, 6.84, 26.06], [3.81, 7.95, 26.39], [1.02, 5.42, 26.79], [2.78, 9.49, 27.19], [4.75, 6.71, 27.61], [2.91, 7.17, 40.77], [1.68, 8.89, 39.65], [4.14, 8.9, 39.65], [0.33, 0.24, 38.81], [2.91, 8.9, 37.68], [1.6, 0.24, 36.67], [4.18, 0.24, 36.67], [0.35, 8.9, 35.61], [2.91, 7.17, 34.62], [1.64, 8.83, 33.55], [4.18, 8.96, 33.52], [0.45, 0.23, 32.56], [2.87, 8.89, 31.39], [1.53, 7.26, 30.52], [4.18, 7.0, 30.53], [0.44, 9.03, 29.38], [2.89, 0.24, 40.77], [1.67, 1.97, 39.65], [4.12, 1.98, 39.65], [0.34, 3.7, 38.81], [2.9, 1.97, 37.68], [1.61, 3.7, 36.67], [4.19, 3.7, 36.67], [0.34, 1.97, 35.61], [2.89, 0.24, 34.62], [1.64, 2.01, 33.56], [4.2, 1.92, 33.59], [0.31, 3.7, 32.57], [3.07, 1.99, 31.5], [1.6, 0.43, 30.51], [4.22, 0.15, 30.64], [0.09, 1.96, 29.58], [2.9, 3.7, 40.77], [1.67, 5.43, 39.65], [4.13, 5.44, 39.65], [0.35, 7.16, 38.81], [2.91, 5.43, 37.68], [1.62, 7.16, 36.67], [4.2, 7.17, 36.67], [0.35, 5.43, 35.61], [2.9, 3.7, 34.62], [1.59, 5.46, 33.57], [4.15, 5.43, 33.55], [0.25, 7.17, 32.53], [2.68, 5.43, 31.41], [1.57, 3.47, 30.61], [4.19, 3.89, 30.57], [0.57, 5.36, 29.51]], "relaxed_positions_A": [[2.81, 3.72, 7.23], [5.11, 1.07, 7.58], [1.57, 5.01, 8.13], [3.94, 2.48, 8.41], [0.36, 3.68, 8.89], [2.36, 1.36, 9.3], [2.75, 4.0, 9.8], [4.69, 1.72, 10.34], [1.27, 2.86, 10.71], [3.51, 0.26, 11.1], [0.07, 4.31, 11.46], [1.92, 1.36, 12.05], [2.39, 3.86, 12.36], [4.22, 0.89, 13.05], [0.84, 5.0, 13.33], [3.05, 2.41, 13.75], [4.78, 3.48, 14.03], [1.48, 1.3, 14.73], [1.98, 3.94, 14.95], [3.81, 1.76, 15.65], [0.41, 2.83, 15.93], [2.62, 0.24, 16.36], [4.36, 4.34, 16.63], [1.04, 1.37, 17.35], [1.56, 3.86, 17.56], [3.35, 0.88, 18.27], [5.09, 4.99, 18.55], [2.19, 2.4, 18.98], [3.91, 3.47, 19.25], [0.62, 1.28, 19.96], [1.12, 3.93, 20.17], [2.94, 1.75, 20.88], [4.67, 2.82, 21.16], [1.76, 0.23, 21.58], [3.5, 4.33, 21.86], [0.19, 1.36, 22.57], [0.69, 3.85, 22.84], [2.5, 0.88, 23.5], [4.23, 4.98, 23.79], [1.3, 2.35, 24.22], [3.04, 3.45, 24.49], [4.92, 1.22, 25.17], [0.25, 3.91, 25.55], [2.16, 1.63, 26.09], [3.72, 2.83, 26.38], [1.09, 0.12, 26.84], [2.7, 4.27, 27.19], [4.93, 1.72, 27.73], [2.82, 8.91, 7.23], [5.12, 6.27, 7.58], [1.58, 10.2, 8.13], [3.95, 7.67, 8.41], [0.37, 8.87, 8.89], [2.37, 6.55, 9.3], [2.76, 9.19, 9.8], [4.7, 6.92, 10.34], [1.28, 8.05, 10.71], [3.52, 5.45, 11.1], [0.08, 9.5, 11.46], [1.93, 6.55, 12.05], [2.41, 9.05, 12.36], [4.23, 6.09, 13.05], [0.85, 10.19, 13.33], [3.06, 7.6, 13.75], [4.79, 8.67, 14.03], [1.5, 6.49, 14.73], [1.99, 9.14, 14.95], [3.82, 6.95, 15.65], [0.43, 8.02, 15.93], [2.64, 5.43, 16.36], [4.38, 9.54, 16.63], [1.06, 6.56, 17.35], [1.57, 9.05, 17.56], [3.37, 6.08, 18.27], [5.11, 10.18, 18.55], [2.2, 7.59, 18.98], [3.93, 8.66, 19.25], [0.63, 6.48, 19.96], [1.13, 9.13, 20.17], [2.96, 6.94, 20.88], [4.68, 8.01, 21.16], [1.77, 5.42, 21.58], [3.51, 9.53, 21.86], [0.21, 6.55, 22.54], [0.7, 9.06, 22.83], [2.52, 6.06, 23.48], [4.24, 10.17, 23.8], [1.35, 7.57, 24.17], [3.11, 8.63, 24.45], [4.95, 6.44, 25.09], [0.34, 9.08, 25.55], [2.17, 6.86, 26.06], [3.82, 7.96, 26.4], [1.02, 5.44, 26.79], [2.81, 9.52, 27.13], [4.76, 6.73, 27.62], [2.89, 7.14, 40.82], [1.66, 8.87, 39.7], [4.12, 8.88, 39.7], [0.31, 0.22, 38.86], [2.89, 8.87, 37.73], [1.58, 0.22, 36.72], [4.16, 0.22, 36.72], [0.33, 8.87, 35.66], [2.89, 7.14, 34.67], [1.63, 8.76, 33.53], [4.19, 8.96, 33.61], [0.47, 0.21, 32.56], [2.92, 8.83, 31.38], [1.47, 7.26, 30.57], [4.12, 6.82, 30.56], [0.54, 9.11, 29.4], [2.87, 0.22, 40.82], [1.65, 1.94, 39.7], [4.1, 1.95, 39.7], [0.32, 3.68, 38.86], [2.88, 1.95, 37.73], [1.59, 3.68, 36.72], [4.17, 3.68, 36.72], [0.32, 1.95, 35.66], [2.87, 0.22, 34.67], [1.63, 2.0, 33.6], [4.19, 1.88, 33.66], [0.28, 3.68, 32.61], [3.09, 1.97, 31.56], [1.58, 0.55, 30.5], [4.2, 0.11, 30.65], [-0.0, 1.96, 29.55], [2.88, 3.68, 40.82], [1.65, 5.41, 39.7], [4.11, 5.41, 39.7], [0.33, 7.14, 38.86], [2.88, 5.41, 37.73], [1.6, 7.14, 36.72], [4.18, 7.14, 36.72], [0.33, 5.41, 35.66], [2.88, 3.68, 34.67], [1.57, 5.47, 33.6], [4.14, 5.39, 33.64], [0.15, 7.15, 32.55], [2.6, 5.36, 31.44], [1.54, 3.37, 30.63], [4.17, 3.91, 30.59], [0.59, 5.33, 29.56]], "largest_force_eV_per_A": 0.072}, "notes_on_the_results": {"warnings": ["HfZrO₄'s bare levels, and so the dipole, are those of its partly filled plane, and may be far from a real surface's. So may the line-up, where the crystals hardly bond."]}, "run_times": ["structure search with the learned potential PET-MAD and D3 (144 atoms): 353 s on 16 vCPUs (AMD EPYC).", "r²SCAN+rVV10 potentials and edges of a bulk crystal in our DFT code (12 atoms): 6 s on 16 vCPUs (AMD EPYC).", "HSE06 band edges of a bulk crystal in our DFT code (12 atoms): 9 s on 16 vCPUs (AMD EPYC).", "r²SCAN+rVV10 relaxation of a slab in our DFT code, 5 runs (48 to 144 atoms): 84 to 822 s each on 16 vCPUs (AMD EPYC).", "r²SCAN+rVV10 single point of a slab in our DFT code, 5 runs (48 to 144 atoms): 75 to 594 s each on 16 vCPUs (AMD EPYC)."]}